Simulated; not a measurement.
{"reaction": "V(N(CH3)2)4 + Al(CH3)3 → V(N(CH3)2)3(CH3) + Al(N(CH3)2)(CH3)2", "what": "Exchange of ligands in the gas: N(CH3)2 on V changes places with CH3 on the Al of Al(CH3)3.", "about": "One reaction of two uncharged molecules in the gas. The first is a precursor for atomic layer or chemical vapour deposition, a fragment of one or the product of its earlier exchanges, and the other a co-reactant, etchant, by-product or radical that it may meet. Such reactions run where doses overlap, and are only analogues of those on a surface. The reaction was listed by rule, so the same pair may react faster in another way, and its molecules may never have been made. Each is taken as a monomer, though some, such as BH3 and many of Al's, dimerise. Formulas show which atoms are joined, and no multiple bonds.", "method": {"program": "PySCF 2.15.1, in Gaussian basis sets with density fitting. Elements beyond Kr have scalar-relativistic core potentials, and lighter ones no relativity.", "search": "The learned potential OrbMol-v2 searched each molecule's shapes, conformers and spins. It sought the path from random guesses with the bonds half made, and by drawing the free molecules together, and followed each saddle down on both sides. Isomers of one complex are taken to interconvert freely.", "structures": "The lowest few forms of each molecule and the lowest path's saddles were relaxed in ωB97X-D3(BJ), in def2-TZVP with def2-SVP on C and H. So were that path's intermediates, and the reactants' complex and the deepest one where the potential binds them by over 34 kJ/mol, in one whole spin. That functional also gave the harmonic vibrations (by finite differences), the dipoles, the Mayer bond orders and the Hirshfeld charges, whose free atoms are spherical, spin-restricted Hartree–Fock ones.", "energies": "Single points on those structures in def2-TZVPD, with no counterpoise correction. ωB97M-V is the main method, and each molecule has the spin that is lowest in it. Open shells are unrestricted, and so is a singlet saddle, pair's complex or molecule with a partly filled d shell, where ωB97X-D3(BJ) finds that lower. Those states were tested for stability only in that functional, from which the others start. The d⁰ molecules of Cr, Ru and Os were tested too, unless a doubt says otherwise, but are taken as open shells only where all four functionals prefer that by 8 kJ/mol or more, since exact exchange favours it. Other singlet molecules are restricted and untested. r²SCAN has no exact exchange, and usually puts barriers too low. Spin–orbit coupling is left out, but for the levels of free O, OH and halogen atoms, which are from separate first-order PBE0 runs in our DFT code.", "thermal_terms": "Ideal gases at 1 bar, of rigid rotors with unscaled harmonic vibrations, each in one conformer. The entropy of modes under about 100 cm⁻¹ is damped by Grimme's formula. All the methods share these terms.", "rates": "Transition-state theory from the free reactants over each saddle, with Eckart's tunnelling. That is in series with their meeting, as hard spheres 5 Å across, and with the products' parting, by detailed balance with such a meeting (or for a single product, with its falling apart at kT/h). They're forward rates, in the limit of high pressure, with any complex in a steady state. An error of 10 kJ/mol changes one eightfold at 300 °C. The shared entropies' error can be tenfold too, and isn't in the spread."}, "known_errors": ["Against measurements on small molecules, ωB97M-V missed three of our five marks. Its reaction enthalpies are off by 7 kJ/mol on average (8%) in 27 cases with no transition metal, which passed, and by 20 (24%) in 14 with one, which missed. Its 16 rates of abstraction are off threefold on average, which passed. Its 12 other rates are off twentyfold, and their changes between like cases by 106%, which missed. The worst are its only two of transition metals: Ti(NMe2)4 with NH3 is ten million times too slow, for no known reason, and Fe(CO)4 with H2, which changes spin, 20,000 times too fast. Its 20 activation energies are off by 7 kJ/mol (42%), which missed. In that order CCSD(T), which lacks that Ti case, is off by 6%, 16%, elevenfold, eightfold and 21%. Four more cases have no calculated rate. Nearly all the rates are of silanes and germanes, and none is of Mo, W, Ru, Rh or Ir, nor of an exchange between centres, a silylation, an addition to an oxo or a transfer of O.", "In 47 random cases with a rate, most of them small, a separate search from other random starts gave one over ten times higher in 1 (2%), by 300,000 times, and over ten times lower in 2.", "DFT refines only the potential's lowest saddle for a stage, unless that fails. "], "molecules": {"V(N(CH3)2)4": {"spin": "doublet", "reacting_bonds": ["V–N 1.85 Å, order 0.95"], "charges_e": ["V +0.43"], "dipole_D": 0.0, "symmetry_number": 4}, "Al(CH3)3": {"spin": "singlet", "reacting_bonds": ["Al–C 1.96 Å, order 1.05"], "dipole_D": 0.01, "symmetry_number": 6}, "V(N(CH3)2)3(CH3)": {"spin": "doublet", "reacting_bonds": ["V–C 2.04 Å, order 1.09"], "charges_e": ["V +0.42"], "dipole_D": 1.26, "symmetry_number": 1}, "Al(N(CH3)2)(CH3)2": {"spin": "singlet", "reacting_bonds": ["Al–N 1.78 Å, order 1.14"], "charges_e": ["Al +0.57"], "dipole_D": 0.17, "symmetry_number": 2}}, "reaction_enthalpy_at_298_K_kJ_mol": {"ωB97M-V": 6.1, "PW6B95-D3(BJ)": 9.3, "PBE0-D3(BJ)": 11.3, "r²SCAN-D4": 12.0, "range": "5.9 kJ/mol, 61% of their mean size", "signs": "agree"}, "of_which_zero_point_kJ_mol": 2.4, "reaction_entropy_at_298_K_J_mol_K": 15.3, "ωB97M-V_reaction_free_energy_at_1_bar_kJ_mol": {"100 °C": -0.1, "200 °C": -2.5, "300 °C": -5.0, "400 °C": -7.6}, "paths": [{"whole_spin": "doublet", "tries": 248, "path": "The lowest that one search found. A lower one may exist.", "another_search": "Those tries were in two searches, of which the other gave a path that DFT didn't confirm whole.", "stages": [{"saddle_between": "the reactants' complex and the products' complex, by descents in DFT", "imaginary_mode_cm-1": "79i", "enthalpy_over_the_free_reactants_at_298_K_kJ_mol": {"ωB97M-V": -1.8, "PW6B95-D3(BJ)": -2.3, "PBE0-D3(BJ)": 5.2, "r²SCAN-D4": 6.1, "range": "8.4 kJ/mol, of values near zero", "signs": "differ"}, "of_which_zero_point_kJ_mol": 9.8, "entropy_at_298_K_J_mol_K": -199.5, "parting": ["V–N 3.51 Å, order 0.04", "Al–C 2.47 Å, order 0.25"], "forming": ["V–C 2.11 Å, order 0.90", "Al–N 1.81 Å, order 0.98"], "charge_on_the_first_reactants_atoms_e": 0.06, "spin_on_them": 0.99, "structure_Å": "V 0.00 0.00 0.00; C -2.23 1.43 -0.89; H -3.00 1.49 -0.10; H -2.44 2.22 -1.64; H -2.34 0.47 -1.40; N -0.90 1.58 -0.34; C -0.73 2.82 0.39; H 0.28 2.87 0.84; H -1.47 2.91 1.21; H -0.85 3.69 -0.28; C 1.45 3.01 -2.26; H 0.35 3.00 -2.33; H 1.72 3.48 -1.29; H 1.84 3.68 -3.05; N 1.98 1.67 -2.37; C 3.43 1.65 -2.31; H 3.89 2.20 -3.15; H 3.81 0.62 -2.34; H 3.81 2.12 -1.38; C -2.14 -1.92 0.28; H -2.16 -2.90 0.79; H -3.18 -1.53 0.27; H -1.84 -2.10 -0.76; N -1.23 -1.00 0.93; C -1.64 -0.66 2.28; H -1.69 -1.55 2.93; H -2.64 -0.18 2.30; H -0.92 0.05 2.73; C 2.39 1.16 0.98; H 2.11 1.82 0.14; H 3.39 0.75 0.75; H 2.48 1.77 1.90; N 1.41 0.10 1.14; C 1.80 -0.90 2.11; H 1.02 -1.67 2.19; H 2.74 -1.40 1.81; H 1.95 -0.45 3.10; Al 1.08 0.32 -3.19; C -0.74 0.67 -3.85; H -1.44 -0.15 -3.63; H -0.68 0.75 -4.95; H -1.19 1.61 -3.48; C 0.71 -1.38 -1.44; H 0.10 -1.72 -2.29; H 1.77 -1.36 -1.74; H 0.68 -2.21 -0.71; C 2.18 -0.88 -4.29; H 2.48 -0.36 -5.22; H 1.62 -1.78 -4.61; H 3.11 -1.23 -3.81"}], "lowest_complexes_found": [{"what": "the products' complex", "enthalpy_over_the_free_reactants_at_298_K_kJ_mol": {"ωB97M-V": -113.0, "PW6B95-D3(BJ)": -108.1, "PBE0-D3(BJ)": -96.4, "r²SCAN-D4": -95.0, "range": "18.0 kJ/mol, 17% of their mean size", "signs": "agree"}, "entropy_at_298_K_J_mol_K": -238.6, "parting": ["V–N 2.24 Å, order 0.41", "Al–C 4.47 Å, order 0.00"], "forming": ["V–C 2.08 Å, order 1.17", "Al–N 1.92 Å, order 0.62"], "other_bonds_between_the_two": ["N–Al 1.93 Å, order 0.57"], "charge_on_the_first_reactants_atoms_e": 0.21, "spin_on_them": 1.02}, {"what": "the reactants' complex", "enthalpy_over_the_free_reactants_at_298_K_kJ_mol": {"ωB97M-V": -89.2, "PW6B95-D3(BJ)": -91.3, "PBE0-D3(BJ)": -84.2, "r²SCAN-D4": -84.4, "range": "7.1 kJ/mol, 8% of their mean size", "signs": "agree"}, "entropy_at_298_K_J_mol_K": -202.1, "parting": ["V–N 2.01 Å, order 0.63", "Al–C 1.99 Å, order 1.02"], "forming": ["V–C 3.57 Å, order 0.08", "Al–N 2.03 Å, order 0.43"], "charge_on_the_first_reactants_atoms_e": 0.36, "spin_on_them": 0.99}]}], "rates": {"caution": "Some of these results are doubtful; see the notes after them.", "°C": [100, 200, 300, 400], "log10_rate_constant_cm3_per_molecule_and_s": {"ωB97M-V": [-16.5, -16.2, -16.0, -15.8], "PW6B95-D3(BJ)": [-16.4, -16.2, -16.0, -15.8], "PBE0-D3(BJ)": [-17.5, -17.0, -16.6, -16.3], "r²SCAN-D4": [-17.6, -17.1, -16.7, -16.4], "range": [1.2, 0.9, 0.7, 0.6]}, "ωB97M-V_log10_chance_per_collision": [-7.0, -6.7, -6.6, -6.4], "ωB97M-V_limited_at_300_°C_by": "a saddle", "ωB97M-V_tunnelling_factor_at_the_highest_saddle": [1.0, 1.0, 1.0, 1.0], "notes_on_the_results": {"caution": ["The other search's path has no rate, and may lie lower, so the real rate may be far higher than the one given."]}}, "doubts": ["Some of these results are doubtful; see the notes after them."], "notes_on_the_results": {"doubts": ["Its highest saddle lies below the free reactants in electronic energy, where transition-state theory overstates the rate. No barrier was sought on the way into the complex before it.", "The other search's path has no rate, and may lie lower, so the real rate may be far higher than the one given."]}, "run_times": ["search over shapes, conformers and spins, with the learned potential OrbMol-v2, 2 runs (32 to 37 atoms): 86 to 221 s each on 16 vCPUs (AMD EPYC, Intel Xeon).", "ωB97X-D3(BJ) relaxations and vibrations, and single points in four functionals, in PySCF, 2 runs (32 to 37 atoms): 9,527 to 10,427 s each on 16 vCPUs (AMD EPYC, Intel Xeon).", "search over shapes, conformers and spins, with the learned potential OrbMol-v2, 2 runs (13 to 18 atoms): 26 to 38 s each on 4 vCPUs (AMD EPYC).", "ωB97X-D3(BJ) relaxations and vibrations, and single points in four functionals, in PySCF (13 atoms): 320 s on 4 vCPUs (AMD EPYC).", "ωB97X-D3(BJ) relaxations and vibrations, and single points in four functionals, in PySCF (18 atoms): 494 s on 8 vCPUs (Intel Xeon).", "search for a reaction's path, with the learned potential OrbMol-v2 (50 atoms): 5,906 s on 16 vCPUs (Intel Xeon).", "ωB97X-D3(BJ) saddle search and vibrations, and single points in four functionals, in PySCF (50 atoms): 45,375 s on 32 vCPUs (AMD EPYC).", "ωB97X-D3(BJ) relaxation of a complex, its vibrations, and single points in four functionals, in PySCF, 4 runs (50 atoms): 26,671 to 42,830 s each on 32 vCPUs (AMD EPYC, Intel Xeon).", "search for a reaction's path, with the learned potential OrbMol-v2 (50 atoms): 5,028 s on 32 vCPUs (AMD EPYC).", "ωB97X-D3(BJ) single points along a path, and a saddle search from its top, in PySCF (50 atoms): 29,831 s on 32 vCPUs (AMD EPYC)."]}